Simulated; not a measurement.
{"reaction": "Al(CH3CH(CH3)O)(CH3)2 + HI → Al(CH3CH(CH3)O)(CH3)I + CH4", "what": "Protolysis in the gas: the I of HI takes the place of CH3 on Al, and that leaves with its H.", "abbreviations": {"CH3CH(CH3)O": "isopropoxide"}, "about": "One reaction of two uncharged molecules in the gas. The first is a precursor for atomic layer or chemical vapour deposition, a fragment of one or the product of its earlier exchanges, and the other a co-reactant, etchant, by-product or radical that it may meet. Such reactions run where doses overlap, and are only analogues of those on a surface. The reaction was listed by rule, so the same pair may react faster in another way, and its molecules may never have been made. Each is taken as a monomer, though some, such as BH3 and many of Al's, dimerise. Formulas show which atoms are joined, and no multiple bonds.", "method": {"program": "PySCF 2.15.1, in Gaussian basis sets with density fitting. Elements beyond Kr have scalar-relativistic core potentials, and lighter ones no relativity.", "search": "The learned potential OrbMol-v2 searched each molecule's shapes, conformers and spins. It sought the path from random guesses with the bonds half made, and by drawing the free molecules together, and followed each saddle down on both sides. Isomers of one complex are taken to interconvert freely.", "structures": "The lowest few forms of each molecule and the lowest path's saddles were relaxed in ωB97X-D3(BJ), in def2-TZVP with def2-SVP on C and H. So were that path's intermediates, and the reactants' complex and the deepest one where the potential binds them by over 34 kJ/mol, in one whole spin. That functional also gave the harmonic vibrations (by finite differences), the dipoles, the Mayer bond orders and the Hirshfeld charges, whose free atoms are spherical, spin-restricted Hartree–Fock ones.", "energies": "Single points on those structures in def2-TZVPD, with no counterpoise correction. ωB97M-V is the main method, and each molecule has the spin that is lowest in it. Open shells are unrestricted, and so is a singlet saddle, pair's complex or molecule with a partly filled d shell, where ωB97X-D3(BJ) finds that lower. Those states were tested for stability only in that functional, from which the others start. The d⁰ molecules of Cr, Ru and Os were tested too, unless a doubt says otherwise, but are taken as open shells only where all four functionals prefer that by 8 kJ/mol or more, since exact exchange favours it. Other singlet molecules are restricted and untested. r²SCAN has no exact exchange, and usually puts barriers too low. Spin–orbit coupling is left out, but for the levels of free O, OH and halogen atoms, which are from separate first-order PBE0 runs in our DFT code.", "CCSD(T)": "On restricted Hartree–Fock orbitals with a frozen core, in def2-TZVPP, plus MP2's change on going to def2-QZVPP. It isn't extrapolated to a complete basis. Transition metals' outer s and p shells, and the d shells of Ga to Br and In to I, are correlated in these valence bases with no counterpoise correction, which overbinds their saddles and complexes (by up to 26 kJ/mol, or 39%, in a few tests in MP2).", "thermal_terms": "Ideal gases at 1 bar, of rigid rotors with unscaled harmonic vibrations, each in one conformer. The entropy of modes under about 100 cm⁻¹ is damped by Grimme's formula. All the methods share these terms.", "rates": "Transition-state theory from the free reactants over each saddle, with Eckart's tunnelling. That is in series with their meeting, as hard spheres 5 Å across, and with the products' parting, by detailed balance with such a meeting (or for a single product, with its falling apart at kT/h). They're forward rates, in the limit of high pressure, with any complex in a steady state. An error of 10 kJ/mol changes one eightfold at 300 °C. The shared entropies' error can be tenfold too, and isn't in the spread."}, "known_errors": ["Against measurements on small molecules, ωB97M-V missed three of our five marks. Its reaction enthalpies are off by 7 kJ/mol on average (8%) in 27 cases with no transition metal, which passed, and by 20 (24%) in 14 with one, which missed. Its 16 rates of abstraction are off threefold on average, which passed. Its 12 other rates are off twentyfold, and their changes between like cases by 106%, which missed. The worst are its only two of transition metals: Ti(NMe2)4 with NH3 is ten million times too slow, for no known reason, and Fe(CO)4 with H2, which changes spin, 20,000 times too fast. Its 20 activation energies are off by 7 kJ/mol (42%), which missed. In that order CCSD(T), which lacks that Ti case, is off by 6%, 16%, elevenfold, eightfold and 21%. Four more cases have no calculated rate. Nearly all the rates are of silanes and germanes, and none is of Mo, W, Ru, Rh or Ir, nor of an exchange between centres, a silylation, an addition to an oxo or a transfer of O.", "In 47 random cases with a rate, most of them small, a separate search from other random starts gave one over ten times higher in 1 (2%), by 300,000 times, and over ten times lower in 2.", "DFT refines only the potential's lowest saddle for a stage, unless that fails. "], "molecules": {"Al(CH3CH(CH3)O)(CH3)2": {"spin": "singlet", "reacting_bonds": ["Al–C 1.95 Å, order 1.08"], "charges_e": ["Al +0.61"], "dipole_D": 0.99, "symmetry_number": 1}, "HI": {"spin": "singlet", "reacting_bonds": ["H–I 1.61 Å, order 0.99"], "dipole_D": 0.51, "symmetry_number": 1}, "Al(CH3CH(CH3)O)(CH3)I": {"spin": "singlet", "reacting_bonds": ["Al–I 2.46 Å, order 1.15"], "charges_e": ["Al +0.55"], "dipole_D": 1.11, "symmetry_number": 1}, "CH4": {"spin": "singlet", "reacting_bonds": ["H–C 1.10 Å, order 1.00"], "dipole_D": 0.0, "symmetry_number": 12}}, "reaction_enthalpy_at_298_K_kJ_mol": {"ωB97M-V": -154.3, "PW6B95-D3(BJ)": -160.9, "PBE0-D3(BJ)": -159.1, "r²SCAN-D4": -159.1, "CCSD(T)": -159.5, "range": "6.6 kJ/mol, 4% of their mean size", "signs": "agree"}, "of_which_zero_point_kJ_mol": 13.6, "reaction_entropy_at_298_K_J_mol_K": -21.7, "ωB97M-V_reaction_free_energy_at_1_bar_kJ_mol": {"100 °C": -146.3, "200 °C": -144.1, "300 °C": -141.6, "400 °C": -139.0}, "paths": [{"whole_spin": "singlet", "tries": 208, "path": "The lowest found. A lower one may exist.", "stages": [{"saddle_between": "the reactants' complex and the products' complex, by descents on the potential, whose saddle is like this one", "imaginary_mode_cm-1": "620i", "enthalpy_over_the_free_reactants_at_298_K_kJ_mol": {"ωB97M-V": 17.4, "PW6B95-D3(BJ)": 7.0, "PBE0-D3(BJ)": -3.3, "r²SCAN-D4": -6.7, "CCSD(T)": 15.1, "range": "24.1 kJ/mol, 243% of their mean size", "signs": "differ"}, "of_which_zero_point_kJ_mol": 2.0, "entropy_at_298_K_J_mol_K": -161.5, "parting": ["Al–C 2.03 Å, order 0.86", "H–I 1.75 Å, order 0.66"], "forming": ["Al–I 2.87 Å, order 0.39", "H–C 1.70 Å, order 0.17"], "other_bonds_between_the_two": ["Al–H 1.95 Å, order 0.12"], "charge_on_the_first_reactants_atoms_e": -0.05, "structure_Å": "Al 0.00 0.00 0.00; C -0.99 -1.64 -0.26; H -1.11 -2.20 0.69; H -0.48 -2.30 -0.98; H -2.00 -1.44 -0.66; C -0.52 1.16 1.58; H -0.90 0.67 2.49; H -1.41 1.57 1.05; H 0.08 2.04 1.86; C 0.75 3.23 -1.76; H 1.38 4.13 -1.74; H 0.40 3.06 -2.79; H -0.13 3.41 -1.13; C 1.52 2.01 -1.26; H 1.84 2.20 -0.22; C 2.76 1.72 -2.09; H 3.45 2.58 -2.08; H 3.29 0.84 -1.70; H 2.47 1.52 -3.14; O 0.67 0.87 -1.29; I 2.32 -0.77 1.51; H 0.94 0.28 1.69"}]}], "rates": {"°C": [100, 200, 300, 400], "log10_rate_constant_cm3_per_molecule_and_s": {"ωB97M-V": [-17.2, -16.5, -16.0, -15.7], "PW6B95-D3(BJ)": [-15.7, -15.4, -15.1, -14.9], "PBE0-D3(BJ)": [-14.5, -14.4, -14.3, -14.2], "r²SCAN-D4": [-13.9, -13.9, -13.9, -13.9], "CCSD(T)": [-16.9, -16.3, -15.8, -15.5], "range": [3.3, 2.6, 2.1, 1.8]}, "ωB97M-V_log10_chance_per_collision": [-7.6, -7.0, -6.6, -6.3], "ωB97M-V_limited_at_300_°C_by": "a saddle", "ωB97M-V_tunnelling_factor_at_the_highest_saddle": [1.3, 1.2, 1.1, 1.1]}, "run_times": ["search over shapes, conformers and spins, with the learned potential OrbMol-v2, 4 runs (2 to 20 atoms): 7 to 70 s each on 4 vCPUs (AMD EPYC, Intel Xeon).", "ωB97X-D3(BJ) relaxations and vibrations, and single points in four functionals, in PySCF, 2 runs (17 to 20 atoms): 726 to 1,040 s each on 8 vCPUs (AMD EPYC).", "ωB97X-D3(BJ) relaxations and vibrations, and single points in four functionals, in PySCF, 2 runs (2 to 5 atoms): 11 to 15 s each on 4 vCPUs (AMD EPYC).", "search for a reaction's path, with the learned potential OrbMol-v2, 2 runs (22 atoms): 629 to 875 s each on 16 vCPUs (AMD EPYC).", "ωB97X-D3(BJ) saddle search and vibrations, and single points in four functionals, in PySCF (22 atoms): 1,436 s on 8 vCPUs (AMD EPYC).", "CCSD(T) in a triple-zeta basis, and MP2 in that and a quadruple-zeta one, in PySCF, 2 runs (17 to 22 atoms): 2,062 to 8,631 s each on 32 vCPUs (AMD EPYC, Intel Xeon).", "CCSD(T) in a triple-zeta basis, and MP2 in that and a quadruple-zeta one, in PySCF (20 atoms): 2,099 s on 16 vCPUs (Intel Xeon).", "CCSD(T) in a triple-zeta basis, and MP2 in that and a quadruple-zeta one, in PySCF, 2 runs (2 to 5 atoms): 5 to 7 s each on 4 vCPUs (AMD EPYC)."]}